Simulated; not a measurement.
{"material": "Pnma GeS(100) on R-3 YI₃(0001)", "family": "junctions of semiconductors and insulators", "design": {"substrate": "YI3", "film": "GeS", "fit": 1}, "method": "One abrupt interface between two stoichiometric slabs in vacuum, at 0 K, with the film strained to the substrate. Each crystal was relaxed beforehand in r²SCAN+rVV10 in VASP. The learned potential PET-MAD ranked its faces and endings, and with D3 chose the arrangement, and but for a ferromagnet set the film's thinning and inner displacements and each slab's far face, which DFT holds as they are. r²SCAN+rVV10 in our DFT code (PAW, 480 eV, dipole correction) relaxed up to 6 Å on each side of the interface, and the same atoms of each slab alone, for up to three pairs of endings. The values are those of the pair with the highest work of separation less what its two cuts cost in the potential. Band edges are those of the unstrained bulk crystals in HSE06, plus any spin–orbit shift from r²SCAN in VASP, lined up by the atoms' potentials in each slab's middle, and followed to the interface along any field there.", "check_against_measurements": {"summary": "The valence offsets were compared with published measurements on 103 pairs, whatever face was measured, and the conduction offsets on 40, many of them derived from measured gaps. They were 0.91 and 0.93 eV off (root mean square). Half of the valence offsets were within 0.38 eV, but 19 missed by over 1 eV, and the worst by 3.9 eV. Sorted afterwards, those with a face that is said to be made neutral by a partly filled plane, or with a warning of a field, did no better than predicting no change, and those with a gap of over 6 eV were about 1.2 eV off. The work and the dipole are unchecked. About a fifth of the library was added after this comparison: most of its magnets, ordered alloys and semimetals, every crystal of over 24 atoms, and those with Pr, Nd or a noble gas.", "properties": {"valence offset": {"bar": "missed, with a mean error in a change of 0.92 eV, against a bar of 0.35 and 1.76 for predicting no change", "least_change_taken_as_resolved": "0.95 eV"}, "conduction offset": {"bar": "missed, with a mean error in a change of 0.70 eV, against a bar of 0.35 and 1.42 for predicting no change", "least_change_taken_as_resolved": "0.95 eV"}}}, "known_limit": "Our DFT code often warns that a k-mesh, which is shifted off Γ, lacks the crystal's symmetry. For 107 bulk crystals with that warning, the HSE06 gaps were within 0.1 eV of VASP's. Its effect on the slabs is untested.", "warnings": ["Nothing tests whether the two crystals would react, or whether this interface could be grown. Other faces, endings or oxygen contents can give very different values."], "substrate": {"formula": "YI3", "space_group": "R-3", "lattice_lengths_A": [7.508, 7.508, 20.867], "face": "(0001)", "cells_in_the_ending": 1, "outer_planes_before_relaxing": "I₃, Y₂ at 1.8 Å", "hse06_gap_eV": 3.38, "spin_orbit_coupling_included": true, "bare_ionisation_energy_eV": 6.66, "bare_electron_affinity_eV": 3.28}, "film": {"formula": "GeS", "space_group": "Pnma", "lattice_lengths_A": [10.519, 3.602, 4.409], "face": "(100)", "cells_in_the_ending": 1, "outer_planes_before_relaxing": "GeS, GeS at 2.5 Å", "hse06_gap_eV": 1.69, "spin_orbit_coupling_included": true, "bare_ionisation_energy_eV": 5.16, "bare_electron_affinity_eV": 3.48}, "fit": "6 cells of GeS(100) on 2 of YI₃(0001), with [010] along [1-210], in 97.6 Å² and 168 atoms; the film is strained by +4.2% and −1.7% in the plane and −0.4% along its normal", "values": {"valence_offset_eV": 1.59, "conduction_offset_eV": -0.1, "work_of_separation_J_per_m2": 0.24, "shortest_distance_across_A": 3.74, "interface_dipole_eV": 0.1, "alignment": "between types I and II, as the two conduction edges are nearly level"}, "standard_errors": {}, "definitions": {"valence_offset_eV": "The film's valence edge less the substrate's.", "conduction_offset_eV": "The film's conduction edge less the substrate's.", "work_of_separation_J_per_m2": "The energy to part the interface into two relaxed slabs, with the film still strained.", "shortest_distance_across_A": "The shortest distance between an atom of the substrate and one of the film.", "interface_dipole_eV": "How far joining raises the film's levels against the substrate's, from where a common vacuum level puts them."}, "search": ["the learned potential PET-MAD, with D3's dispersion, relaxed 32 placings, and has a work of separation of 0.18 J/m² for this one", "YI₃ ends, before relaxing and in one cell of its face, in I₃, Y₂ at 1.8 Å", "GeS ends, before relaxing and in one cell of its face, in GeS, GeS at 2.5 Å"], "other_endings": [], "bonding": "shortest distance across 3.74 Å (S–I, the film's atom first); contacts within 1.17 times their covalent radii and 0.7 Å of both atoms' shortest: none", "structure": {"cell_A": [[7.508, 0.0, 0.0], [0.0, 13.004, 0.0], [0.0, 0.0, 57.6]], "symbols": "I I I Y Y I I I I I I Y Y I I I I I I Y Y I I I I I I Y Y I I I I I I Y Y I I I I I I Y Y I I I Ge S S Ge Ge S S Ge Ge S S Ge Ge S S Ge Ge S S Ge Ge S S Ge Ge S S Ge Ge S S Ge Ge S S Ge Ge S S Ge Ge S S Ge Ge S S Ge Ge S S Ge Ge S S Ge Ge S S Ge Ge S S Ge Ge S S Ge Ge S S Ge Ge S S Ge Ge S S Ge Ge S S Ge Ge S S Ge Ge S S Ge Ge S S Ge Ge S S Ge Ge S S Ge Ge S S Ge Ge S S Ge Ge S S Ge Ge S S Ge", "substrate_atoms": 48, "positions_from_the_learned_potential_A": [[6.21, 6.43, 6.51], [2.46, 4.4, 6.5], [6.33, 2.16, 6.5], [3.75, 6.5, 8.26], [7.5, 4.33, 8.26], [5.04, 4.4, 10.01], [1.29, 6.43, 10.01], [1.17, 2.17, 10.01], [2.47, 4.27, 13.46], [6.22, 2.23, 13.46], [2.58, 0.01, 13.46], [7.51, 4.33, 15.21], [3.75, 2.17, 15.23], [1.28, 2.23, 16.97], [5.05, 4.27, 16.97], [1.18, 6.5, 16.97], [6.25, 2.15, 20.41], [2.5, 0.12, 20.42], [2.62, 4.39, 20.42], [3.8, 2.22, 22.16], [0.04, 0.06, 22.17], [5.08, 0.12, 23.91], [1.32, 2.19, 23.89], [4.99, 4.38, 23.91], [2.46, 12.93, 6.51], [6.22, 10.9, 6.5], [2.58, 8.66, 6.5], [7.5, 13.0, 8.26], [3.75, 10.83, 8.26], [1.29, 10.9, 10.01], [5.04, 12.93, 10.01], [4.93, 8.67, 10.01], [6.22, 10.77, 13.46], [2.46, 8.73, 13.46], [6.33, 6.51, 13.46], [3.75, 10.84, 15.21], [0.0, 8.67, 15.23], [5.04, 8.74, 16.97], [1.29, 10.78, 16.97], [4.93, 13.0, 16.97], [2.51, 8.65, 20.42], [6.26, 6.62, 20.42], [6.36, 10.89, 20.43], [0.04, 8.73, 22.17], [3.8, 6.56, 22.18], [1.32, 6.62, 23.91], [5.08, 8.66, 23.93], [1.22, 10.9, 23.9], [1.4, 5.83, 51.1], [7.03, 4.24, 50.81], [1.4, 6.39, 48.78], [7.02, 7.97, 48.49], [1.4, 4.63, 45.78], [7.03, 6.21, 45.5], [1.4, 8.37, 43.43], [7.04, 6.8, 43.15], [1.4, 5.76, 40.54], [7.03, 4.18, 40.26], [1.4, 6.35, 38.2], [7.03, 7.92, 37.91], [1.4, 4.63, 35.31], [7.03, 6.21, 35.03], [1.4, 8.37, 32.96], [7.04, 6.8, 32.68], [1.38, 5.8, 29.99], [7.01, 4.22, 29.7], [1.39, 6.39, 27.68], [7.02, 7.98, 27.36], [1.4, 1.49, 51.1], [7.03, 12.91, 50.81], [1.4, 2.06, 48.78], [7.02, 3.64, 48.49], [1.4, 0.29, 45.78], [7.03, 1.87, 45.5], [1.4, 4.04, 43.43], [7.04, 2.46, 43.15], [1.4, 1.42, 40.54], [7.03, 12.85, 40.26], [1.4, 2.01, 38.2], [7.03, 3.59, 37.91], [1.4, 0.29, 35.31], [7.03, 1.87, 35.03], [1.4, 4.04, 32.96], [7.04, 2.46, 32.68], [1.38, 1.46, 30.0], [7.01, 12.89, 29.7], [1.38, 2.06, 27.69], [7.02, 3.64, 27.37], [1.4, 10.16, 51.1], [7.03, 8.58, 50.81], [1.4, 10.73, 48.78], [7.02, 12.31, 48.49], [1.4, 8.96, 45.78], [7.03, 10.54, 45.5], [1.4, 12.71, 43.43], [7.04, 11.13, 43.15], [1.4, 10.09, 40.54], [7.03, 8.51, 40.26], [1.4, 10.68, 38.2], [7.03, 12.26, 37.91], [1.4, 8.96, 35.31], [7.03, 10.54, 35.03], [1.4, 12.71, 32.96], [7.04, 11.13, 32.68], [1.38, 10.13, 29.99], [7.01, 8.56, 29.69], [1.39, 10.72, 27.68], [7.03, 12.32, 27.36], [5.15, 5.83, 51.1], [3.28, 4.24, 50.81], [5.15, 6.39, 48.78], [3.27, 7.97, 48.49], [5.15, 4.63, 45.78], [3.28, 6.21, 45.5], [5.16, 8.37, 43.43], [3.28, 6.8, 43.15], [5.15, 5.76, 40.54], [3.27, 4.18, 40.26], [5.15, 6.35, 38.2], [3.27, 7.92, 37.91], [5.15, 4.63, 35.31], [3.28, 6.21, 35.03], [5.16, 8.37, 32.96], [3.28, 6.8, 32.68], [5.13, 5.81, 29.97], [3.27, 4.22, 29.7], [5.14, 6.39, 27.64], [3.26, 7.98, 27.36], [5.15, 1.49, 51.1], [3.28, 12.91, 50.81], [5.15, 2.06, 48.78], [3.27, 3.64, 48.49], [5.15, 0.29, 45.78], [3.28, 1.87, 45.5], [5.16, 4.04, 43.43], [3.28, 2.46, 43.15], [5.15, 1.42, 40.54], [3.27, 12.85, 40.26], [5.15, 2.01, 38.2], [3.27, 3.59, 37.91], [5.15, 0.29, 35.31], [3.28, 1.87, 35.03], [5.16, 4.04, 32.96], [3.28, 2.46, 32.68], [5.13, 1.47, 29.97], [3.26, 12.89, 29.69], [5.13, 2.06, 27.64], [3.25, 3.65, 27.37], [5.15, 10.16, 51.1], [3.28, 8.58, 50.81], [5.15, 10.73, 48.78], [3.27, 12.31, 48.49], [5.15, 8.96, 45.78], [3.28, 10.54, 45.5], [5.16, 12.71, 43.43], [3.28, 11.13, 43.15], [5.15, 10.09, 40.54], [3.27, 8.51, 40.26], [5.15, 10.68, 38.2], [3.27, 12.26, 37.91], [5.15, 8.96, 35.31], [3.28, 10.54, 35.03], [5.16, 12.71, 32.96], [3.28, 11.13, 32.68], [5.14, 10.14, 29.95], [3.27, 8.55, 29.7], [5.14, 10.73, 27.63], [3.25, 12.32, 27.36]], "relaxed_positions_A": [[6.21, 6.43, 6.51], [2.46, 4.4, 6.5], [6.33, 2.16, 6.5], [3.75, 6.5, 8.26], [7.5, 4.33, 8.26], [5.04, 4.4, 10.01], [1.29, 6.43, 10.01], [1.17, 2.17, 10.01], [2.47, 4.27, 13.46], [6.22, 2.23, 13.46], [2.58, 0.01, 13.46], [7.51, 4.33, 15.21], [3.75, 2.17, 15.23], [1.28, 2.23, 16.97], [5.05, 4.27, 16.97], [1.18, 6.5, 16.97], [6.26, 2.15, 20.41], [2.5, 0.11, 20.43], [2.61, 4.39, 20.43], [3.8, 2.22, 22.17], [0.04, 0.05, 22.18], [5.08, 0.13, 23.94], [1.33, 2.16, 23.92], [4.99, 4.38, 23.93], [2.46, 12.93, 6.51], [6.22, 10.9, 6.5], [2.58, 8.66, 6.5], [7.5, 13.0, 8.26], [3.75, 10.83, 8.26], [1.29, 10.9, 10.01], [5.04, 12.93, 10.01], [4.93, 8.67, 10.01], [6.22, 10.77, 13.46], [2.46, 8.73, 13.46], [6.33, 6.51, 13.46], [3.75, 10.84, 15.21], [0.0, 8.67, 15.23], [5.04, 8.74, 16.97], [1.29, 10.78, 16.97], [4.93, 13.0, 16.97], [2.51, 8.65, 20.43], [6.26, 6.62, 20.43], [6.36, 10.89, 20.43], [0.04, 8.72, 22.18], [3.8, 6.55, 22.19], [1.32, 6.61, 23.93], [5.08, 8.66, 23.94], [1.22, 10.89, 23.93], [1.36, 5.87, 51.04], [7.0, 4.29, 50.75], [1.37, 6.44, 48.72], [6.99, 8.02, 48.43], [1.36, 4.67, 45.72], [7.0, 6.25, 45.44], [1.37, 8.42, 43.37], [7.0, 6.84, 43.09], [1.37, 5.8, 40.48], [6.99, 4.22, 40.2], [1.37, 6.39, 38.14], [6.99, 7.96, 37.85], [1.36, 4.67, 35.25], [7.0, 6.25, 34.97], [1.37, 8.42, 32.9], [7.0, 6.84, 32.62], [1.38, 5.79, 29.99], [7.01, 4.22, 29.69], [1.38, 6.38, 27.67], [7.03, 7.98, 27.36], [1.36, 1.53, 51.04], [7.0, 12.95, 50.75], [1.37, 2.1, 48.72], [6.99, 3.68, 48.43], [1.36, 0.34, 45.72], [7.0, 1.92, 45.44], [1.37, 4.08, 43.37], [7.0, 2.51, 43.09], [1.37, 1.47, 40.48], [6.99, 12.89, 40.2], [1.37, 2.06, 38.14], [6.99, 3.63, 37.85], [1.36, 0.34, 35.25], [7.0, 1.92, 34.97], [1.37, 4.08, 32.9], [7.0, 2.51, 32.62], [1.38, 1.46, 29.99], [7.01, 12.89, 29.69], [1.38, 2.05, 27.67], [7.02, 3.64, 27.36], [1.36, 10.2, 51.04], [7.0, 8.62, 50.75], [1.37, 10.77, 48.72], [6.99, 12.35, 48.43], [1.36, 9.01, 45.72], [7.0, 10.58, 45.44], [1.37, 12.75, 43.37], [7.0, 11.18, 43.09], [1.37, 10.13, 40.48], [6.99, 8.56, 40.2], [1.37, 10.73, 38.14], [6.99, 12.3, 37.85], [1.36, 9.01, 35.25], [7.0, 10.58, 34.97], [1.37, 12.75, 32.9], [7.0, 11.18, 32.62], [1.39, 10.13, 29.99], [7.01, 8.56, 29.68], [1.38, 10.72, 27.66], [7.03, 12.31, 27.36], [5.12, 5.87, 51.04], [3.24, 4.29, 50.75], [5.12, 6.44, 48.72], [3.24, 8.02, 48.43], [5.12, 4.67, 45.72], [3.25, 6.25, 45.44], [5.12, 8.42, 43.37], [3.25, 6.84, 43.09], [5.12, 5.8, 40.48], [3.24, 4.22, 40.2], [5.12, 6.39, 38.14], [3.24, 7.96, 37.85], [5.12, 4.67, 35.25], [3.25, 6.25, 34.97], [5.12, 8.42, 32.9], [3.25, 6.84, 32.62], [5.14, 5.81, 29.95], [3.26, 4.22, 29.7], [5.14, 6.4, 27.6], [3.24, 7.97, 27.36], [5.12, 1.53, 51.04], [3.24, 12.95, 50.75], [5.12, 2.1, 48.72], [3.24, 3.68, 48.43], [5.12, 0.34, 45.72], [3.25, 1.92, 45.44], [5.12, 4.08, 43.37], [3.25, 2.51, 43.09], [5.12, 1.47, 40.48], [3.24, 12.89, 40.2], [5.12, 2.06, 38.14], [3.24, 3.63, 37.85], [5.12, 0.34, 35.25], [3.25, 1.92, 34.97], [5.12, 4.08, 32.9], [3.25, 2.51, 32.62], [5.14, 1.47, 29.95], [3.26, 12.89, 29.68], [5.13, 2.07, 27.61], [3.24, 3.65, 27.37], [5.12, 10.2, 51.04], [3.24, 8.62, 50.75], [5.12, 10.77, 48.72], [3.24, 12.35, 48.43], [5.12, 9.01, 45.72], [3.25, 10.58, 45.44], [5.12, 12.75, 43.37], [3.25, 11.18, 43.09], [5.12, 10.13, 40.48], [3.24, 8.56, 40.2], [5.12, 10.73, 38.14], [3.24, 12.3, 37.85], [5.12, 9.01, 35.25], [3.25, 10.58, 34.97], [5.12, 12.75, 32.9], [3.25, 11.18, 32.62], [5.14, 10.14, 29.94], [3.27, 8.55, 29.68], [5.14, 10.73, 27.6], [3.25, 12.31, 27.36]], "largest_force_eV_per_A": 0.015}, "run_times": ["structure search with the learned potential PET-MAD and D3 (168 atoms): 305 s on 16 vCPUs (AMD EPYC).", "r²SCAN+rVV10 potentials and edges of a bulk crystal in our DFT code, 2 runs (8 atoms): 6 to 7 s each on 16 vCPUs (AMD EPYC, Intel Xeon).", "HSE06 band edges of a bulk crystal in our DFT code, 2 runs (8 atoms): 6 to 19 s each on 16 vCPUs (AMD EPYC, Intel Xeon).", "r²SCAN+rVV10 relaxation of a slab in our DFT code, 3 runs (48 to 168 atoms): 18 to 314 s each on 16 vCPUs (AMD EPYC, Intel Xeon).", "r²SCAN+rVV10 single point of a slab in our DFT code, 3 runs (48 to 168 atoms): 29 to 284 s each on 16 vCPUs (AMD EPYC)."]}